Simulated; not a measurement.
{"subject": "Diffusion of Zn along the Σ13 (31-40)[0001] symmetric tilt boundary of Ru (hcp)", "series": ["Solutes and the host's own atoms diffusing along the Σ13 (31-40)[0001] symmetric tilt boundary of Ru (hcp), in which the moving element changes", "Diffusion of Zn along grain boundaries of Ru (hcp), in which the boundary changes", "Diffusion of Zn along the Σ13 (31-40)[0001] symmetric tilt boundary of metals, in which the host changes"], "method": "Plane-wave PAW r²SCAN, at a cutoff of 450 eV, with no spin–orbit coupling, zero-point energy, tunnelling or entropy. The periodic cell has 144 sites and one defect, 8.5 Å from its images. Its size is fixed, as are the atoms at its second boundary, 12.0 Å away. The perfect crystal's cell has 96 sites, and meshes that are about as dense. A learned potential proposed the defect's forms and the hops between them, some of several atoms at once, within about 4.5 Å of the boundary. An optimiser of ours then relaxed on r²SCAN's forces the forms that might be lowest, and the forms and saddles of the lowest routes, aiming at 0.03 eV/Å, on 5 k-points and with a Gaussian smearing of 0.25 eV. Those runs had no spin. It passed by those of the host's hops that the potential, corrected by the case's DFT results, put about 0.3 eV or more under their route's top. Hops in which atoms pass from site to site in a ring round the cell were left out. Each relaxed hop was traced from end to end, in steps that move no atom by more than about 1 Å, so a short one may have no points but its ends and its top. No frequencies were calculated. Each energy is a single point on 30 k-points, with a search for lower electronic states, extrapolated from a smearing of 0.15 eV. There the program solves a few k-points and interpolates to the rest, and the search's trials take a coarser mesh. The other methods are such single points on r²SCAN's deciding structures, on 30 k-points, scaled to their own volume of Ru: PBEsol (360 eV, lengths × 0.9954) and RPBE (360 eV, lengths × 1.0116). Lengths, charges and moments are r²SCAN's. A route is a chain of hops that carries Zn on without end, at least partly along the named direction, and its migration barrier is its highest point over that defect's lowest form. A guest and its vacancy or extra atom travel together, within about half the cell's width, so routes on which they part are left out. Each activation energy counts from the lowest state in its own cell, so where the boundary binds the mover it can have a higher one than the crystal and still carry more. An activation energy adds the cost of forming that defect from the lowest state of Zn in the same cell, with the host's atoms taken from or given to the perfect crystal.", "known_errors": "In random cases without a gap, a second search, twice as hard and on another potential, changed the easiest direction's value by 0.03 eV on average (2% of the mean value), and by over 0.1 eV in 4 of 32, and the other direction's by 0.02 eV on average (1% of the mean value), and by over 0.1 eV in 3 of 32. In tests, mostly of metals' grain boundaries, a new search in a cell of about twice the area changed the easiest direction's value by 0.15 eV on average (8% of the mean value), and by over 0.1 eV in 7 of 12, and the other direction's by 0.13 eV on average (6% of the mean value), and by over 0.1 eV in 3 of 11. One ordered boundary or interface at 0 K isn't a real one, which is more disordered and has many routes.", "lab_check": "This sort missed its lab check, of activation energies in metals. Differences between guests in one metal were off by 0.41 eV, or 148% of their measured size. Differences between metals' self-diffusion were off by 0.50 eV, or 54% of their measured size. Most guests' measurements are of the triple product, which includes segregation, and were compared with the route's top over the guest in the perfect crystal. The median of three of our higher-energy boundaries stood for a polycrystal. Each was taken in its easiest direction, though a real polycrystal needs the harder ones too.", "clean_boundary": {"method": "r²SCAN", "crystal": "hcp", "sigma": 13, "disorientation_deg": 27.8, "work_of_separation_J_m2": 5.06, "roomiest_hole_radius_A": 1.99, "roomiest_hole_radius_in_the_bulk_A": 1.89, "repeat_in_coincidence_cells": 1, "found_by": "A search of 13,219 trials on interatomic potentials, ranked by the learned PET-MAD, varied the grains' slide, the boundary's number of atoms and its repeat, at the crystal's composition. r²SCAN relaxed the lowest candidates, and this is the lowest of those that ended soundly, or the simplest that ties with it."}, "doubts": ["Some of these results are doubtful; see the notes after them."], "in_the_perfect_crystal": [{"defect": "Zn on a site", "searched": {"PET-MAD": {"starts": 5, "forms": 1}, "r²SCAN": {"forms": 1}}, "forms": [{"form": "A", "Zn": {"neighbours_A": {"Ru": [2.67, 2.67, 2.67, 2.67, 2.67, 2.67, 2.72, 2.72, 2.72, 2.72, 2.72, 2.73]}, "next_atom_beyond_those_A": 3.78, "Voronoi_volume_A3": 13.8, "from_the_nearest_Ru_site_A": 0.0, "Bader_charge_e": 0.32}, "over_the_lowest_form_eV": {"r²SCAN": 0.0}}], "lowest_form_over_the_lowest_state_of_Zn_here_eV": {"r²SCAN": 0.0, "PBEsol": 0.0, "RPBE": 0.0}}, {"defect": "Zn in place of Ru, with one Ru vacancy", "searched": {"PET-MAD": {"starts": 40, "forms": 10, "paths": 32}, "r²SCAN": {"forms": 8, "paths": 2, "further_tops_looked_at": 4}}, "forms": [{"form": "A", "Zn": {"neighbours_A": {"Ru": [2.63, 2.63, 2.67, 2.67, 2.69, 2.71, 2.71, 2.71, 2.71, 2.75, 2.75]}, "next_atom_beyond_those_A": 3.73, "Voronoi_volume_A3": 15.0, "from_the_nearest_Ru_site_A": 0.06, "Bader_charge_e": 0.3}, "emptiest_Ru_site_before_it_was_emptied": {"neighbours_A": {"Ru": [2.64, 2.64, 2.64, 2.64, 2.64, 2.64, 2.7, 2.7, 2.7, 2.7, 2.7, 2.7]}, "next_atom_beyond_those_A": 3.78, "Voronoi_volume_A3": 13.5}, "nearest_atom_to_that_site_now_A": 2.58, "Zn_to_that_A": 2.58, "over_the_lowest_form_eV": {"r²SCAN": 0.0}}, {"form": "B", "Zn": {"neighbours_A": {"Ru": [2.65, 2.65, 2.65, 2.65, 2.68, 2.68, 2.69, 2.71, 2.74, 2.75, 2.8]}, "next_atom_beyond_those_A": 3.72, "Voronoi_volume_A3": 15.0, "from_the_nearest_Ru_site_A": 0.05, "Bader_charge_e": 0.29}, "emptiest_Ru_site_before_it_was_emptied": {"neighbours_A": {"Ru": [2.64, 2.64, 2.64, 2.64, 2.64, 2.64, 2.7, 2.7, 2.7, 2.7, 2.7, 2.7]}, "next_atom_beyond_those_A": 3.78, "Voronoi_volume_A3": 13.5}, "nearest_atom_to_that_site_now_A": 2.61, "Zn_to_that_A": 2.65, "over_the_lowest_form_eV": {"r²SCAN": 0.06}}], "lowest_form_over_the_lowest_state_of_Zn_here_eV": {"r²SCAN": 2.55, "PBEsol": 2.76, "RPBE": 2.38}, "main_hops": [{"hop": 1, "between_forms": ["A", "A"], "atoms_that_move_A": [["Zn", 2.51]], "Zn_at_the_top": {"neighbours_A": {"Ru": [2.44, 2.44, 2.44, 2.44]}, "next_atom_beyond_those_A": 2.98, "Voronoi_volume_A3": 17.3, "Bader_charge_e": 0.37}, "top_over_its_two_ends_eV": {"r²SCAN": [0.93, 0.93]}, "top_over_the_lowest_form_eV": {"r²SCAN": 0.93}}, {"hop": 2, "between_forms": ["A", "B"], "atoms_that_move_A": [["Ru", 2.63]], "Ru_at_the_top": {"neighbours_A": {"Ru": [2.43, 2.43, 2.46], "Zn": [2.5]}, "next_atom_beyond_those_A": 2.95, "Voronoi_volume_A3": 17.3, "Bader_charge_e": 0.01}, "top_over_its_two_ends_eV": {"r²SCAN": [2.16, 2.1]}, "top_over_the_lowest_form_eV": {"r²SCAN": 2.16}}], "lowest_route_in_any_direction": {"hops_in_a_repeat": 6, "repeat_A": 4.26, "highest_hop": 2, "migration_barrier_eV": {"r²SCAN": 2.16, "PBEsol": 2.23, "RPBE": 2.02}}}, {"defect": "Zn as an interstitial, or on a site beside an interstitial Ru atom", "not_calculated": "The learned potential put this defect's forms, and any routes that it found, over 1 eV above another's."}], "at_the_boundary": [{"defect": "Zn on a site", "searched": {"PET-MAD": {"starts": 29, "forms": 13}, "r²SCAN": {"forms": 3}}, "forms": [{"form": "A", "Zn": {"height_A": 0.63, "neighbours_A": {"Ru": [2.43, 2.51, 2.56, 2.58, 2.58, 2.59, 2.62, 2.62, 2.71]}, "next_atom_beyond_those_A": 3.33, "Voronoi_volume_A3": 13.9, "from_the_nearest_Ru_site_A": 0.21, "Bader_charge_e": 0.24}, "over_the_lowest_form_eV": {"r²SCAN": 0.0}}, {"form": "B", "Zn": {"height_A": 0.75, "neighbours_A": {"Ru": [2.51, 2.62, 2.62, 2.74, 2.75, 2.75, 2.8, 2.84, 2.84, 2.92, 3.0, 3.01]}, "next_atom_beyond_those_A": 3.4, "Voronoi_volume_A3": 15.0, "from_the_nearest_Ru_site_A": 0.14, "Bader_charge_e": 0.3}, "over_the_lowest_form_eV": {"r²SCAN": 0.07}}], "lowest_form_over_the_lowest_state_of_Zn_here_eV": {"r²SCAN": 0.0, "PBEsol": 0.0, "RPBE": 0.0}}, {"defect": "Zn in place of Ru, with one Ru vacancy", "searched": {"PET-MAD": {"starts": 292, "forms": 270, "paths": 534}, "r²SCAN": {"forms": 16, "paths": 13, "further_tops_looked_at": 11}}, "forms": [{"form": "A", "Zn": {"height_A": 0.64, "neighbours_A": {"Ru": [2.4, 2.46, 2.54, 2.55, 2.55, 2.57, 2.58, 2.59, 2.7]}, "next_atom_beyond_those_A": 3.31, "Voronoi_volume_A3": 13.4, "from_the_nearest_Ru_site_A": 0.17, "Bader_charge_e": 0.24}, "emptiest_Ru_site_before_it_was_emptied": {"height_A": 0.56, "neighbours_A": {"Ru": [2.4, 2.46, 2.55, 2.61, 2.61, 2.64, 2.64, 2.64, 2.83, 3.13, 3.13]}, "next_atom_beyond_those_A": 3.53, "Voronoi_volume_A3": 13.9}, "nearest_atom_to_that_site_now_A": 2.16, "Zn_to_that_A": 4.26, "over_the_lowest_form_eV": {"r²SCAN": 0.0}}, {"form": "B", "Zn": {"height_A": 0.64, "neighbours_A": {"Ru": [2.74, 2.74, 2.77, 2.77, 2.79, 2.8, 2.8, 2.92, 2.94, 3.05, 3.13, 3.22]}, "next_atom_beyond_those_A": 3.61, "Voronoi_volume_A3": 17.6, "from_the_nearest_Ru_site_A": 0.42, "Bader_charge_e": 0.34}, "emptiest_Ru_site_before_it_was_emptied": {"height_A": 0.56, "neighbours_A": {"Ru": [2.4, 2.46, 2.55, 2.61, 2.61, 2.64, 2.64, 2.64, 2.83, 3.13, 3.13]}, "next_atom_beyond_those_A": 3.53, "Voronoi_volume_A3": 13.9}, "nearest_atom_to_that_site_now_A": 2.09, "Zn_to_that_A": 2.09, "over_the_lowest_form_eV": {"r²SCAN": 0.04}}, {"form": "C", "Zn": {"height_A": 0.62, "neighbours_A": {"Ru": [2.4, 2.5, 2.55, 2.58, 2.58, 2.6, 2.66, 2.66, 2.7]}, "next_atom_beyond_those_A": 3.27, "Voronoi_volume_A3": 13.9, "from_the_nearest_Ru_site_A": 0.18, "Bader_charge_e": 0.25}, "emptiest_Ru_site_before_it_was_emptied": {"height_A": 0.56, "neighbours_A": {"Ru": [2.4, 2.46, 2.55, 2.61, 2.61, 2.64, 2.64, 2.64, 2.83, 3.13, 3.13]}, "next_atom_beyond_those_A": 3.53, "Voronoi_volume_A3": 13.9}, "nearest_atom_to_that_site_now_A": 2.15, "Zn_to_that_A": 5.18, "over_the_lowest_form_eV": {"r²SCAN": 0.26}}, {"form": "D", "Zn": {"height_A": 1.95, "neighbours_A": {"Ru": [2.55, 2.57, 2.58, 2.58, 2.61, 2.66, 2.67, 2.72, 2.78, 2.83]}, "next_atom_beyond_those_A": 3.58, "Voronoi_volume_A3": 15.0, "from_the_nearest_Ru_site_A": 0.1, "Bader_charge_e": 0.26}, "emptiest_Ru_site_before_it_was_emptied": {"height_A": 0.56, "neighbours_A": {"Ru": [2.4, 2.46, 2.55, 2.61, 2.61, 2.64, 2.64, 2.64, 2.83, 3.13, 3.13]}, "next_atom_beyond_those_A": 3.53, "Voronoi_volume_A3": 13.9}, "nearest_atom_to_that_site_now_A": 2.16, "Zn_to_that_A": 2.54, "over_the_lowest_form_eV": {"r²SCAN": 0.55}}, {"form": "E", "Zn": {"height_A": 0.74, "neighbours_A": {"Ru": [2.52, 2.65, 2.65, 2.73, 2.75, 2.75, 2.82, 2.82, 2.85, 2.88, 2.92, 2.92]}, "next_atom_beyond_those_A": 3.87, "Voronoi_volume_A3": 14.9, "from_the_nearest_Ru_site_A": 0.14, "Bader_charge_e": 0.28}, "emptiest_Ru_site_before_it_was_emptied": {"height_A": 1.82, "neighbours_A": {"Ru": [2.4, 2.58, 2.59, 2.59, 2.61, 2.62, 2.69, 2.69, 2.72, 2.72, 2.82]}, "next_atom_beyond_those_A": 3.49, "Voronoi_volume_A3": 13.3}, "nearest_atom_to_that_site_now_A": 2.14, "Zn_to_that_A": 3.43, "over_the_lowest_form_eV": {"r²SCAN": 0.75}}, {"form": "F", "Zn": {"height_A": 0.71, "neighbours_A": {"Ru": [2.44, 2.47, 2.49, 2.52, 2.57, 2.68, 2.73, 2.81]}, "next_atom_beyond_those_A": 3.2, "Voronoi_volume_A3": 15.5, "from_the_nearest_Ru_site_A": 0.32, "Bader_charge_e": 0.25}, "emptiest_Ru_site_before_it_was_emptied": {"height_A": 1.96, "neighbours_A": {"Ru": [2.6, 2.61, 2.61, 2.63, 2.63, 2.66, 2.66, 2.66, 2.66, 2.68, 2.81]}, "next_atom_beyond_those_A": 3.68, "Voronoi_volume_A3": 13.8}, "nearest_atom_to_that_site_now_A": 2.17, "Zn_to_that_A": 2.31, "over_the_lowest_form_eV": {"r²SCAN": 0.95}}, {"form": "G", "Zn": {"height_A": 2.4, "neighbours_A": {"Ru": [2.35, 2.39, 2.39, 2.41, 2.58, 2.58, 2.6, 2.6, 2.76, 2.92]}, "next_atom_beyond_those_A": 3.26, "Voronoi_volume_A3": 12.3, "from_the_nearest_Ru_site_A": 0.52, "Bader_charge_e": 0.23}, "emptiest_Ru_site_before_it_was_emptied": {"height_A": 0.67, "neighbours_A": {"Ru": [2.6, 2.61, 2.61, 2.64, 2.64, 2.66, 2.66, 2.68, 2.69, 2.69, 2.78]}, "next_atom_beyond_those_A": 3.67, "Voronoi_volume_A3": 13.8}, "nearest_atom_to_that_site_now_A": 1.83, "Zn_to_that_A": 3.07, "host_atoms_well_off_their_sites": 2, "over_the_lowest_form_eV": {"r²SCAN": 1.44}}], "lowest_form_over_the_lowest_state_of_Zn_here_eV": {"r²SCAN": 1.17, "PBEsol": 1.27, "RPBE": 1.03}, "main_hops": [{"hop": 1, "between_forms": ["D", "F"], "atoms_that_move_A": [["Zn", 2.24]], "Zn_at_the_top": {"height_A": 1.24, "neighbours_A": {"Ru": [2.39, 2.4, 2.59, 2.61, 2.65, 2.8, 2.99]}, "next_atom_beyond_those_A": 3.14, "Voronoi_volume_A3": 16.4, "Bader_charge_e": 0.32}, "top_over_its_two_ends_eV": {"r²SCAN": [0.53, 0.13]}, "top_over_the_lowest_form_eV": {"r²SCAN": 1.08}}, {"hop": 2, "between_forms": ["B", "C"], "atoms_that_move_A": [["Ru", 2.77], ["Zn", 2.26]], "Zn_at_the_top": {"height_A": 0.64, "neighbours_A": {"Ru": [2.5, 2.61, 2.69, 2.69, 2.72, 2.9, 2.91, 2.99, 2.99]}, "next_atom_beyond_those_A": 3.33, "Voronoi_volume_A3": 17.0, "Bader_charge_e": 0.33}, "top_over_its_two_ends_eV": {"r²SCAN": [1.34, 1.13]}, "top_over_the_lowest_form_eV": {"r²SCAN": 1.38}}, {"hop": 3, "between_forms": ["B", "E"], "atoms_that_move_A": [["Ru", 1.96]], "Ru_at_the_top": {"height_A": 0.55, "neighbours_A": {"Ru": [2.54, 2.54, 2.69, 2.7, 2.74, 2.74], "Zn": [2.56]}, "next_atom_beyond_those_A": 3.23, "Voronoi_volume_A3": 16.8, "Bader_charge_e": -0.01, "moment_muB": 0.88}, "top_over_its_two_ends_eV": {"r²SCAN": [1.61, 0.9]}, "top_over_the_lowest_form_eV": {"r²SCAN": 1.65}}, {"hop": 4, "between_forms": ["one that isn't listed", "one that isn't listed"], "atoms_that_move_A": [["Ru", 2.52], ["Ru", 2.52]], "Ru_at_the_top": {"height_A": 2.01, "neighbours_A": {"Ru": [2.46, 2.47, 2.5, 2.52, 2.54, 2.61, 2.78, 2.84, 2.86]}, "next_atom_beyond_those_A": 3.14, "Voronoi_volume_A3": 14.4, "Bader_charge_e": 0.02}, "top_over_the_lowest_form_eV": {"r²SCAN": 1.66}}, {"hop": 5, "between_forms": ["D", "G"], "atoms_that_move_A": [["Ru", 1.76]], "Ru_at_the_top": {"height_A": 0.05, "neighbours_A": {"Ru": [2.4, 2.46, 2.48], "Zn": [2.41]}, "next_atom_beyond_those_A": 2.79, "Voronoi_volume_A3": 16.2, "Bader_charge_e": -0.01}, "top_over_its_two_ends_eV": {"r²SCAN": [1.14, 0.26]}, "top_over_the_lowest_form_eV": {"r²SCAN": 1.7}}], "lowest_route_along_[0001]": {"hops_in_a_repeat": 10, "repeat_A": {"[0001]": 4.26, "[5-720]": 0.0}, "highest_hop": 5, "migration_barrier_eV": {"r²SCAN": 1.7, "PBEsol": 1.78, "RPBE": 1.69}}, "lowest_route_along_[5-720]": {"hops_in_a_repeat": 24, "repeat_A": {"[0001]": 0.0, "[5-720]": 9.75}, "highest_hop": 4, "migration_barrier_eV": {"r²SCAN": 1.66, "PBEsol": 1.73, "RPBE": 1.62}}}, {"defect": "Zn as an interstitial, or on a site beside an interstitial Ru atom", "searched": {"PET-MAD": {"starts": 164, "forms": 52, "paths": 495}, "r²SCAN": {"forms": 15, "paths": 15, "further_tops_looked_at": 3}}, "forms": [{"form": "A", "Zn": {"height_A": 0.64, "neighbours_A": {"Ru": [2.24, 2.3, 2.36, 2.52, 2.54, 2.54, 2.55, 2.56, 2.71]}, "next_atom_beyond_those_A": 3.27, "Voronoi_volume_A3": 11.9, "from_the_nearest_Ru_site_A": 1.71, "Bader_charge_e": 0.18}, "over_the_lowest_form_eV": {"r²SCAN": 0.0}}, {"form": "B", "Zn": {"height_A": 1.84, "neighbours_A": {"Ru": [2.23, 2.31, 2.49, 2.5, 2.5, 2.57, 2.63, 2.63]}, "next_atom_beyond_those_A": 3.15, "Voronoi_volume_A3": 13.0, "from_the_nearest_Ru_site_A": 0.86, "Bader_charge_e": 0.22}, "Ru_atom_farthest_off_a_site": {"height_A": 0.31, "neighbours_A": {"Zn": [2.23], "Ru": [2.46, 2.51, 2.53, 2.58, 2.58, 2.59, 2.59, 2.68]}, "next_atom_beyond_those_A": 3.11, "Voronoi_volume_A3": 12.8, "from_the_nearest_Ru_site_A": 1.38}, "Zn_to_that_A": 2.23, "host_atoms_well_off_their_sites": 1, "over_the_lowest_form_eV": {"r²SCAN": 0.09}}, {"form": "C", "Zn": {"height_A": 1.77, "neighbours_A": {"Ru": [2.41, 2.42, 2.45, 2.46, 2.49, 2.64]}, "next_atom_beyond_those_A": 2.98, "Voronoi_volume_A3": 14.6, "from_the_nearest_Ru_site_A": 1.21, "Bader_charge_e": 0.29}, "Ru_atom_farthest_off_a_site": {"height_A": 0.17, "neighbours_A": {"Ru": [2.27, 2.5, 2.5, 2.54, 2.56, 2.63, 2.73, 2.74, 2.76, 2.84]}, "next_atom_beyond_those_A": 3.31, "Voronoi_volume_A3": 13.4, "from_the_nearest_Ru_site_A": 1.27}, "Zn_to_that_A": 4.05, "host_atoms_well_off_their_sites": 3, "over_the_lowest_form_eV": {"r²SCAN": 0.42}}, {"form": "D", "Zn": {"height_A": 2.14, "neighbours_A": {"Ru": [2.45, 2.47, 2.59, 2.59, 2.63, 2.65, 2.66, 2.72, 2.72, 2.75, 2.79, 3.01]}, "next_atom_beyond_those_A": 3.52, "Voronoi_volume_A3": 13.2, "from_the_nearest_Ru_site_A": 0.34, "Bader_charge_e": 0.3}, "Ru_atom_farthest_off_a_site": {"height_A": 0.52, "neighbours_A": {"Ru": [2.19, 2.4, 2.49, 2.53, 2.54, 2.63, 2.64, 2.82], "Zn": [2.47]}, "next_atom_beyond_those_A": 3.22, "Voronoi_volume_A3": 12.5, "from_the_nearest_Ru_site_A": 1.64}, "Zn_to_that_A": 2.47, "host_atoms_well_off_their_sites": 1, "over_the_lowest_form_eV": {"r²SCAN": 0.67}}, {"form": "E", "Zn": {"height_A": 2.22, "neighbours_A": {"Ru": [2.52, 2.54, 2.57, 2.63, 2.64, 2.77, 2.8, 2.86, 2.88, 2.99, 3.14]}, "next_atom_beyond_those_A": 3.33, "Voronoi_volume_A3": 15.4, "from_the_nearest_Ru_site_A": 0.22, "Bader_charge_e": 0.31}, "Ru_atom_farthest_off_a_site": {"height_A": 0.4, "neighbours_A": {"Ru": [2.14, 2.44, 2.52, 2.55, 2.58, 2.6, 2.6, 2.63, 2.65]}, "next_atom_beyond_those_A": 3.26, "Voronoi_volume_A3": 12.8, "from_the_nearest_Ru_site_A": 1.44}, "Zn_to_that_A": 3.8, "host_atoms_well_off_their_sites": 2, "over_the_lowest_form_eV": {"r²SCAN": 0.76}}, {"form": "F", "Zn": {"height_A": 2.26, "neighbours_A": {"Ru": [2.6, 2.65, 2.65, 2.68, 2.7, 2.7, 2.71, 2.72, 2.78, 2.81, 2.85]}, "next_atom_beyond_those_A": 3.43, "Voronoi_volume_A3": 15.0, "from_the_nearest_Ru_site_A": 0.05, "Bader_charge_e": 0.36}, "Ru_atom_farthest_off_a_site": {"height_A": 0.6, "neighbours_A": {"Ru": [2.31, 2.38, 2.45, 2.45, 2.62, 2.72, 2.8, 2.87, 2.9]}, "next_atom_beyond_those_A": 3.21, "Voronoi_volume_A3": 14.6, "from_the_nearest_Ru_site_A": 1.66}, "Zn_to_that_A": 3.43, "host_atoms_well_off_their_sites": 2, "over_the_lowest_form_eV": {"r²SCAN": 1.23}}], "lowest_form_over_the_lowest_state_of_Zn_here_eV": {"r²SCAN": 1.79, "PBEsol": 1.85, "RPBE": 1.74}, "main_hops": [{"hop": 1, "between_forms": ["C", "B"], "atoms_that_move_A": [["Ru", 1.61], ["Ru", 1.3], ["Zn", 1.24]], "Zn_at_the_top": {"height_A": 1.84, "neighbours_A": {"Ru": [2.29, 2.33, 2.43, 2.46, 2.5, 2.64, 2.76]}, "next_atom_beyond_those_A": 3.09, "Voronoi_volume_A3": 13.7, "Bader_charge_e": 0.24}, "top_over_its_two_ends_eV": {"r²SCAN": [0.42, 0.75]}, "top_over_the_lowest_form_eV": {"r²SCAN": 0.84}}, {"hop": 2, "between_forms": ["E", "F"], "atoms_that_move_A": [["Ru", 1.7], ["Ru", 1.28], ["Ru", 0.94]], "Ru_at_the_top": {"height_A": 0.63, "neighbours_A": {"Ru": [2.34, 2.39, 2.41, 2.49, 2.61, 2.83, 2.83]}, "next_atom_beyond_those_A": 2.99, "Voronoi_volume_A3": 15.3, "Bader_charge_e": 0.05}, "top_over_its_two_ends_eV": {"r²SCAN": [0.55, 0.07]}, "top_over_the_lowest_form_eV": {"r²SCAN": 1.3}}, {"hop": 3, "between_forms": ["C", "D"], "atoms_that_move_A": [["Ru", 2.1], ["Zn", 2.05], ["Ru", 1.57], ["Ru", 1.29], ["Ru", 1.08]], "Zn_at_the_top": {"height_A": 1.71, "neighbours_A": {"Ru": [2.4, 2.45, 2.5, 2.54, 2.56, 2.67, 2.75]}, "next_atom_beyond_those_A": 3.05, "Voronoi_volume_A3": 15.2, "Bader_charge_e": 0.29}, "top_over_its_two_ends_eV": {"r²SCAN": [1.07, 0.83]}, "top_over_the_lowest_form_eV": {"r²SCAN": 1.49}}], "lowest_route_along_[0001]": {"hops_in_a_repeat": 6, "repeat_A": {"[0001]": 4.26, "[5-720]": 0.0}, "highest_hop": 2, "migration_barrier_eV": {"r²SCAN": 1.3, "PBEsol": 1.6, "RPBE": 1.13}}, "lowest_route_along_[5-720]": {"hops_in_a_repeat": 18, "repeat_A": {"[0001]": 0.0, "[5-720]": 9.75}, "highest_hop": 3, "migration_barrier_eV": {"r²SCAN": 1.49, "PBEsol": 1.67, "RPBE": 1.3}}}], "result": {"in the perfect crystal": {"carried_in_r²SCAN_by": "Zn in place of Ru, with one Ru vacancy", "activation_energy_eV": {"r²SCAN": 4.71, "PBEsol": 4.98, "RPBE": 4.4}}, "along [0001]": {"carried_in_r²SCAN_by": "Zn in place of Ru, with one Ru vacancy", "activation_energy_eV": {"r²SCAN": 2.86, "PBEsol": 3.06, "RPBE": 2.72}}, "along [5-720]": {"carried_in_r²SCAN_by": "Zn in place of Ru, with one Ru vacancy", "activation_energy_eV": {"r²SCAN": 2.82, "PBEsol": 3.0, "RPBE": 2.65}}, "easiest_top_over_the_lowest_state_in_the_perfect_crystal_eV": {"r²SCAN": 2.06, "PBEsol": 2.18, "RPBE": 1.96}, "easiest_direction_less_the_perfect_crystal_eV": {"r²SCAN": -1.89, "PBEsol": -1.98, "RPBE": -1.75}, "with_the_segregation_energy_counted": {"about": "That difference plus the segregation energy is the change in the activation energy of the flux of Zn, while it's dilute and in equilibrium with the perfect crystal. A strongly bound one soon fills its sites, and then gains less.", "easiest_direction_less_the_perfect_crystal_eV": {"r²SCAN": -2.65, "PBEsol": -2.81, "RPBE": -2.44}, "agreement": "The methods agree on the sign. In r²SCAN, PBEsol and RPBE that flux has a lower activation energy along the boundary. They span 0.37 eV, or 13% of the largest."}, "log10_rates": {"about": "The common logarithm of (kT/h) exp(−E/kT), per second, with that activation energy as E. The prefactor is assumed, and entropies and correlation are left out, so it may be off by a few powers of ten.", "at_100_C": {"easiest direction": {"r²SCAN": -25.2, "PBEsol": -27.6, "RPBE": -22.9, "spread": 4.7}, "perfect crystal": {"r²SCAN": -50.7, "PBEsol": -54.4, "RPBE": -46.5, "spread": 7.9}}, "at_400_C": {"easiest direction": {"r²SCAN": -8.0, "PBEsol": -9.3, "RPBE": -6.7, "spread": 2.6}, "perfect crystal": {"r²SCAN": -22.1, "PBEsol": -24.1, "RPBE": -19.8, "spread": 4.3}}}}, "structures": {"of": "Zn in place of Ru, with one Ru vacancy, at the boundary, relaxed in r²SCAN", "cell_A": [[8.5247, 0.0, 0.0], [4.2623, 9.7498, 0.0], [0.0, 0.0, 23.9904]], "boundary_at_z_A": 12.0, "symbols": "Ru Ru Ru Ru Ru Ru Ru Ru Ru Ru Ru Ru Ru Ru Ru Ru Ru Ru Ru Ru Ru Ru Ru Ru Ru Ru Ru Ru Ru Ru Ru Ru Ru Ru Ru Ru Ru Ru Ru Ru Ru Ru Ru Ru Ru Ru Ru Ru Ru Ru Ru Ru Ru Ru Ru Ru Ru Ru Ru Ru Ru Ru Ru Ru Ru Ru Ru Ru Ru Ru Ru Ru Ru Ru Ru Ru Ru Ru Ru Ru Ru Ru Ru Ru Ru Ru Ru Ru Ru Ru Ru Ru Ru Ru Ru Ru Ru Ru Ru Ru Ru Ru Ru Ru Ru Ru Ru Ru Ru Ru Ru Ru Ru Ru Ru Ru Ru Ru Ru Ru Ru Ru Ru Ru Ru Ru Ru Ru Ru Ru Ru Ru Ru Ru Ru Ru Ru Ru Ru Ru Ru Ru Zn", "lowest_form_A": [[3.2, 2.25, 0.56], [1.07, 8.08, 0.67], [3.2, 9.56, 0.87], [1.07, 5.43, 0.98], [3.2, 6.9, 1.82], [1.07, 2.8, 1.96], [1.07, 7.67, 22.03], [3.2, 2.03, 22.17], [1.07, 0.56, 23.01], [3.2, 4.69, 23.12], [1.07, 3.2, 23.32], [3.2, 7.13, 23.43], [7.46, 2.25, 0.56], [5.33, 8.08, 0.67], [7.46, 9.56, 0.87], [5.33, 5.43, 0.98], [7.46, 6.9, 1.82], [5.33, 2.8, 1.96], [5.33, 7.67, 22.03], [7.46, 2.03, 22.17], [5.33, 0.56, 23.01], [7.46, 4.69, 23.12], [5.33, 3.2, 23.32], [7.46, 7.13, 23.43], [3.2, 4.31, 2.24], [1.07, 0.18, 2.5], [3.2, 1.62, 3.05], [1.07, 7.26, 3.26], [3.2, 8.77, 3.6], [1.07, 4.66, 3.77], [3.2, 6.12, 4.34], [1.07, 2.02, 4.55], [3.2, 3.52, 4.9], [1.07, 9.16, 5.1], [3.2, 0.89, 5.66], [1.07, 6.51, 5.85], [3.2, 8.03, 6.21], [1.07, 3.89, 6.43], [3.2, 5.37, 6.96], [1.07, 1.27, 7.2], [3.2, 2.77, 7.51], [1.07, 8.44, 7.73], [3.21, 0.14, 8.28], [1.07, 5.73, 8.47], [3.2, 7.26, 8.79], [1.07, 3.17, 9.01], [3.21, 4.6, 9.6], [1.07, 0.43, 9.79], [3.28, 2.01, 10.17], [1.07, 7.6, 10.18], [3.18, 9.07, 11.07], [1.07, 5.01, 11.29], [3.23, 6.48, 11.34], [1.07, 7.51, 12.54], [3.26, 1.74, 12.51], [1.07, 0.22, 12.85], [3.2, 4.4, 13.0], [1.07, 2.94, 13.71], [3.2, 7.01, 13.94], [1.07, 5.49, 14.19], [3.2, 9.61, 14.45], [1.07, 8.17, 15.01], [3.21, 2.51, 15.13], [1.07, 1.02, 15.49], [3.2, 5.11, 15.71], [1.07, 3.61, 16.24], [3.2, 7.75, 16.5], [1.07, 6.23, 16.84], [3.2, 0.61, 17.02], [1.07, 8.87, 17.58], [3.2, 3.22, 17.75], [1.07, 1.72, 18.14], [3.2, 5.83, 18.35], [1.07, 4.34, 18.88], [3.2, 8.46, 19.11], [1.07, 6.96, 19.44], [3.2, 1.31, 19.64], [1.07, 9.58, 20.23], [3.2, 3.93, 20.38], [1.07, 2.43, 20.73], [3.2, 6.53, 20.93], [1.07, 5.07, 21.49], [3.2, 9.19, 21.76], [7.46, 4.31, 2.24], [5.33, 0.18, 2.5], [7.46, 1.62, 3.05], [5.33, 7.26, 3.26], [7.46, 8.77, 3.6], [5.33, 4.66, 3.78], [7.46, 6.12, 4.34], [5.33, 2.02, 4.56], [7.46, 3.52, 4.9], [5.33, 9.15, 5.1], [7.46, 0.89, 5.66], [5.33, 6.51, 5.86], [7.46, 8.03, 6.21], [5.33, 3.89, 6.45], [7.46, 5.37, 6.96], [5.33, 1.27, 7.18], [7.46, 2.77, 7.51], [5.33, 8.44, 7.71], [7.45, 0.14, 8.28], [5.33, 5.72, 8.47], [7.46, 7.26, 8.79], [5.33, 3.16, 9.07], [7.45, 4.6, 9.6], [5.33, 0.46, 9.84], [7.38, 2.01, 10.17], [5.33, 7.62, 10.18], [7.48, 9.07, 11.07], [5.33, 4.84, 11.32], [7.43, 6.48, 11.34], [5.33, 7.52, 12.54], [7.4, 1.73, 12.51], [5.33, 0.24, 12.81], [7.46, 4.4, 13.0], [5.33, 2.94, 13.57], [7.46, 7.01, 13.94], [5.33, 5.48, 14.18], [7.46, 9.61, 14.45], [5.33, 8.17, 15.02], [7.45, 2.51, 15.13], [5.33, 1.01, 15.49], [7.46, 5.11, 15.71], [5.33, 3.61, 16.2], [7.46, 7.75, 16.5], [5.33, 6.22, 16.84], [7.46, 0.61, 17.02], [5.33, 8.86, 17.59], [7.46, 3.22, 17.75], [5.33, 1.72, 18.13], [7.46, 5.83, 18.35], [5.33, 4.34, 18.87], [7.46, 8.46, 19.11], [5.33, 6.96, 19.44], [7.46, 1.31, 19.64], [5.33, 9.58, 20.23], [7.46, 3.93, 20.38], [5.33, 2.43, 20.73], [7.46, 6.53, 20.93], [5.33, 5.07, 21.49], [7.46, 9.19, 21.76], [1.07, 2.47, 11.36]], "top_of_the_easiest_route_A": [[3.2, 2.25, 0.56], [1.07, 8.08, 0.67], [3.2, 9.56, 0.87], [1.07, 5.43, 0.98], [3.2, 6.9, 1.82], [1.07, 2.8, 1.96], [1.07, 7.67, 22.03], [3.2, 2.03, 22.17], [1.07, 0.56, 23.01], [3.2, 4.69, 23.12], [1.07, 3.2, 23.32], [3.2, 7.13, 23.43], [7.46, 2.25, 0.56], [5.33, 8.08, 0.67], [7.46, 9.56, 0.87], [5.33, 5.43, 0.98], [7.46, 6.9, 1.82], [5.33, 2.8, 1.96], [5.33, 7.67, 22.03], [7.46, 2.03, 22.17], [5.33, 0.56, 23.01], [7.46, 4.69, 23.12], [5.33, 3.2, 23.32], [7.46, 7.13, 23.43], [3.19, 4.3, 2.24], [1.06, 0.17, 2.5], [3.19, 1.62, 3.05], [1.06, 7.25, 3.26], [3.19, 8.76, 3.62], [1.06, 4.65, 3.77], [3.19, 6.1, 4.34], [1.06, 2.01, 4.56], [3.18, 3.53, 4.92], [1.06, 9.14, 5.09], [3.18, 0.86, 5.65], [1.08, 6.5, 5.86], [3.19, 8.0, 6.19], [1.06, 3.9, 6.46], [3.19, 5.37, 6.98], [1.05, 1.23, 7.19], [3.2, 2.74, 7.49], [0.96, 8.41, 7.66], [3.18, 0.1, 8.25], [1.04, 5.73, 8.54], [2.2, 7.68, 9.66], [1.08, 3.14, 9.0], [3.2, 4.54, 9.6], [1.04, 0.27, 9.8], [3.26, 1.88, 10.05], [1.12, 10.04, 9.88], [3.23, 9.07, 11.7], [1.02, 4.93, 11.3], [3.22, 6.34, 11.46], [1.07, 7.53, 12.28], [3.24, 1.81, 12.66], [1.1, 0.28, 12.92], [3.23, 4.37, 13.07], [1.07, 3.0, 13.72], [3.21, 7.08, 13.87], [1.08, 5.57, 14.11], [3.21, 9.65, 14.42], [1.08, 8.17, 14.92], [3.21, 2.53, 15.21], [1.08, 1.03, 15.52], [3.2, 5.15, 15.7], [1.08, 3.65, 16.25], [3.21, 7.77, 16.47], [1.08, 6.27, 16.82], [3.2, 0.62, 17.05], [1.08, 8.88, 17.57], [3.2, 3.25, 17.78], [1.08, 1.74, 18.15], [3.21, 5.86, 18.34], [1.08, 4.37, 18.89], [3.2, 8.47, 19.1], [1.07, 6.98, 19.43], [3.2, 1.32, 19.65], [1.07, 9.59, 20.23], [3.2, 3.95, 20.4], [1.07, 2.44, 20.74], [3.2, 6.54, 20.93], [1.07, 5.08, 21.5], [3.2, 9.2, 21.77], [7.46, 4.3, 2.23], [5.33, 0.17, 2.5], [7.46, 1.62, 3.05], [5.32, 7.25, 3.25], [7.45, 8.77, 3.6], [5.33, 4.65, 3.77], [7.46, 6.1, 4.34], [5.32, 2.01, 4.56], [7.46, 3.52, 4.89], [5.32, 9.14, 5.09], [7.46, 0.85, 5.66], [5.3, 6.48, 5.85], [7.43, 7.99, 6.15], [5.33, 3.9, 6.4], [7.46, 5.38, 6.96], [5.32, 1.24, 7.14], [7.46, 2.73, 7.49], [5.37, 8.4, 7.69], [7.42, 0.03, 8.23], [5.36, 5.69, 8.44], [7.43, 7.29, 8.91], [5.33, 3.1, 8.95], [7.47, 4.52, 9.54], [7.43, 1.89, 10.05], [4.79, 7.53, 9.98], [7.48, 9.13, 11.5], [5.4, 5.05, 11.21], [7.5, 6.52, 11.19], [5.35, 2.6, 11.38], [5.41, 7.5, 12.41], [7.43, 1.79, 12.65], [5.32, 0.31, 12.88], [7.46, 4.44, 13.05], [5.35, 2.95, 13.8], [7.49, 7.06, 13.84], [5.35, 5.57, 14.18], [7.48, 9.65, 14.43], [5.35, 8.18, 14.94], [7.48, 2.54, 15.2], [5.34, 1.03, 15.55], [7.48, 5.16, 15.69], [5.34, 3.66, 16.29], [7.48, 7.77, 16.46], [5.34, 6.26, 16.82], [7.47, 0.63, 17.06], [5.34, 8.88, 17.58], [7.47, 3.25, 17.79], [5.34, 1.74, 18.15], [7.47, 5.86, 18.34], [5.34, 4.36, 18.9], [7.47, 8.47, 19.09], [5.34, 6.98, 19.43], [7.47, 1.32, 19.65], [5.33, 9.59, 20.23], [7.47, 3.95, 20.4], [5.33, 2.44, 20.74], [7.46, 6.54, 20.93], [5.33, 5.08, 21.5], [7.46, 9.19, 21.76], [1.08, 2.36, 11.34]]}, "notes_on_the_results": {"doubts": ["For Zn as an interstitial, or on a site beside an interstitial Ru atom, at the boundary: its highest hop along [5-720] moves 5 atoms at once, by 8.1 Å in all, in a cell only 8.5 Å wide, so its barrier may depend on that width."]}, "run_times": ["search for forms and paths on the learned potential PET-MAD, 27 runs (95 to 145 atoms): 1 to 3,648 s each on 8 vCPUs (AMD EPYC, AMD EPYC 9755, Intel Xeon).", "search for forms and paths on the learned potential PET-MAD, 3 runs (143 to 145 atoms): 48 to 2,740 s each on 16 vCPUs (AMD EPYC, AMD EPYC 9755).", "force constants on the learned potential PET-MAD, from which DFT's optimiser starts, 22 runs (143 to 145 atoms): 33 to 325 s each on 8 vCPUs (AMD EPYC, AMD EPYC 9755, Intel Xeon).", "r²SCAN relaxations of forms, paths and saddles in the DFT code, 28 runs (143 to 145 atoms): 10 to 168 s each on one H100.", "r²SCAN single point, with a search for lower electronic states, in the DFT code, 23 runs (143 to 145 atoms): 51 to 74 s each on one H100.", "PBEsol stresses of the perfect crystal, for its lattice, in the DFT code (2 atoms): 13 s on 16 vCPUs (AMD EPYC).", "PBEsol single point, with a search for lower electronic states, in the DFT code, 9 runs (143 to 145 atoms): 22 to 29 s each on one H100.", "RPBE stresses of the perfect crystal, for its lattice, in the DFT code (2 atoms): 13 s on 16 vCPUs (AMD EPYC).", "RPBE single point, with a search for lower electronic states, in the DFT code, 9 runs (143 to 145 atoms): 24 to 36 s each on one H100.", "r²SCAN single point, with a search for lower electronic states, in the DFT code (144 atoms): 60 s on one H200.", "PBEsol single point, with a search for lower electronic states, in the DFT code (144 atoms): 22 s on one H200.", "RPBE single point, with a search for lower electronic states, in the DFT code (144 atoms): 25 s on one H200.", "r²SCAN relaxations of forms, paths and saddles in the DFT code, 10 runs (95 to 96 atoms): 195 to 823 s each on 8 vCPUs (AMD EPYC 9755, Intel Xeon).", "r²SCAN single point, with a search for lower electronic states, in the DFT code, 6 runs (95 to 96 atoms): 676 to 1,959 s each on 8 vCPUs (AMD EPYC, AMD EPYC 9755).", "PBEsol single point, with a search for lower electronic states, in the DFT code, 4 runs (95 to 96 atoms): 238 to 548 s each on 8 vCPUs (AMD EPYC, AMD EPYC 9755, Intel Xeon).", "RPBE single point, with a search for lower electronic states, in the DFT code, 4 runs (95 to 96 atoms): 251 to 640 s each on 8 vCPUs (AMD EPYC, AMD EPYC 9755, Intel Xeon)."]}